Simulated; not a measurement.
{"reaction": "AlH2F + BH3 → AlH3 + BH2F", "what": "Exchange of ligands in the gas: F on Al changes places with H on the B of BH3.", "about": "One reaction of two uncharged molecules in the gas. The first is a precursor for atomic layer or chemical vapour deposition, a fragment of one or the product of its earlier exchanges, and the other a co-reactant, etchant, by-product or radical that it may meet. Such reactions run where doses overlap, and are only analogues of those on a surface. The reaction was listed by rule, so the same pair may react faster in another way, and its molecules may never have been made. Each is taken as a monomer, though some, such as BH3 and many of Al's, dimerise. Formulas show which atoms are joined, and no multiple bonds.", "method": {"program": "PySCF 2.15.1, in Gaussian basis sets with density fitting. Elements beyond Kr have scalar-relativistic core potentials, and lighter ones no relativity.", "search": "The learned potential OrbMol-v2 searched each molecule's shapes, conformers and spins. It sought the path from random guesses with the bonds half made, and by drawing the free molecules together, and followed each saddle down on both sides. Isomers of one complex are taken to interconvert freely.", "structures": "The lowest few forms of each molecule and the lowest path's saddles were relaxed in ωB97X-D3(BJ), in def2-TZVP with def2-SVP on C and H. So were that path's intermediates, and the reactants' complex and the deepest one where the potential binds them by over 34 kJ/mol, in one whole spin. That functional also gave the harmonic vibrations (by finite differences), the dipoles, the Mayer bond orders and the Hirshfeld charges, whose free atoms are spherical, spin-restricted Hartree–Fock ones.", "energies": "Single points on those structures in def2-TZVPD, with no counterpoise correction. ωB97M-V is the main method, and each molecule has the spin that is lowest in it. Open shells are unrestricted, and so is a singlet saddle, pair's complex or molecule with a partly filled d shell, where ωB97X-D3(BJ) finds that lower. Those states were tested for stability only in that functional, from which the others start. The d⁰ molecules of Cr, Ru and Os were tested too, unless a doubt says otherwise, but are taken as open shells only where all four functionals prefer that by 8 kJ/mol or more, since exact exchange favours it. Other singlet molecules are restricted and untested. r²SCAN has no exact exchange, and usually puts barriers too low. Spin–orbit coupling is left out, but for the levels of free O, OH and halogen atoms, which are from separate first-order PBE0 runs in our DFT code.", "CCSD(T)": "On restricted Hartree–Fock orbitals with a frozen core, in def2-TZVPP, plus MP2's change on going to def2-QZVPP. It isn't extrapolated to a complete basis. Transition metals' outer s and p shells, and the d shells of Ga to Br and In to I, are correlated in these valence bases with no counterpoise correction, which overbinds their saddles and complexes (by up to 26 kJ/mol, or 39%, in a few tests in MP2).", "thermal_terms": "Ideal gases at 1 bar, of rigid rotors with unscaled harmonic vibrations, each in one conformer. The entropy of modes under about 100 cm⁻¹ is damped by Grimme's formula. All the methods share these terms.", "rates": "Transition-state theory from the free reactants over each saddle, with Eckart's tunnelling. That is in series with their meeting, as hard spheres 5 Å across, and with the products' parting, by detailed balance with such a meeting (or for a single product, with its falling apart at kT/h). They're forward rates, in the limit of high pressure, with any complex in a steady state. An error of 10 kJ/mol changes one eightfold at 300 °C. The shared entropies' error can be tenfold too, and isn't in the spread."}, "known_errors": ["Against measurements on small molecules, ωB97M-V missed three of our five marks. Its reaction enthalpies are off by 7 kJ/mol on average (8%) in 27 cases with no transition metal, which passed, and by 20 (24%) in 14 with one, which missed. Its 16 rates of abstraction are off threefold on average, which passed. Its 12 other rates are off twentyfold, and their changes between like cases by 106%, which missed. The worst are its only two of transition metals: Ti(NMe2)4 with NH3 is ten million times too slow, for no known reason, and Fe(CO)4 with H2, which changes spin, 20,000 times too fast. Its 20 activation energies are off by 7 kJ/mol (42%), which missed. In that order CCSD(T), which lacks that Ti case, is off by 6%, 16%, elevenfold, eightfold and 21%. Four more cases have no calculated rate. Nearly all the rates are of silanes and germanes, and none is of Mo, W, Ru, Rh or Ir, nor of an exchange between centres, a silylation, an addition to an oxo or a transfer of O.", "In 47 random cases with a rate, most of them small, a separate search from other random starts gave one over ten times higher in 1 (2%), by 300,000 times, and over ten times lower in 2.", "DFT refines only the potential's lowest saddle for a stage, unless that fails. "], "molecules": {"AlH2F": {"spin": "singlet", "reacting_bonds": ["Al–F 1.66 Å, order 1.08"], "charges_e": ["Al +0.61"], "dipole_D": 1.37, "symmetry_number": 2}, "BH3": {"spin": "singlet", "reacting_bonds": ["B–H 1.20 Å, order 0.98"], "charges_e": ["B +0.18"], "dipole_D": 0.0, "symmetry_number": 6}, "AlH3": {"spin": "singlet", "reacting_bonds": ["Al–H 1.59 Å, order 0.95"], "charges_e": ["Al +0.49"], "dipole_D": 0.0, "symmetry_number": 6}, "BH2F": {"spin": "singlet", "reacting_bonds": ["B–F 1.32 Å, order 1.21"], "charges_e": ["B +0.26"], "dipole_D": 0.79, "symmetry_number": 2}}, "reaction_enthalpy_at_298_K_kJ_mol": {"ωB97M-V": 38.2, "PW6B95-D3(BJ)": 34.6, "PBE0-D3(BJ)": 33.7, "r²SCAN-D4": 38.9, "CCSD(T)": 43.5, "range": "9.8 kJ/mol, 26% of their mean size", "signs": "agree"}, "of_which_zero_point_kJ_mol": -1.3, "reaction_entropy_at_298_K_J_mol_K": 0.6, "ωB97M-V_reaction_free_energy_at_1_bar_kJ_mol": {"100 °C": 38.0, "200 °C": 38.0, "300 °C": 38.2, "400 °C": 38.3}, "paths": [{"whole_spin": "singlet", "tries": 64, "path": "The lowest found. A lower one may exist.", "stages": [{"no_barrier": "On the potential the free reactants can fall together into the products' complex with no barrier. ωB97X-D3(BJ) single points at 20 places on that approach, from +0 to -99 kJ/mol over those molecules in their lowest spins, show none over 4 kJ/mol, though one between two of them wouldn't show, and that functional and basis tend to bind more than ωB97M-V does."}], "lowest_complexes_found": [{"what": "the reactants' complex", "enthalpy_over_the_free_reactants_at_298_K_kJ_mol": {"ωB97M-V": -157.0, "PW6B95-D3(BJ)": -169.0, "PBE0-D3(BJ)": -176.8, "r²SCAN-D4": -178.8, "range": "21.8 kJ/mol, 13% of their mean size", "signs": "agree"}, "entropy_at_298_K_J_mol_K": -135.6, "parting": ["Al–F 1.65 Å, order 1.11", "B–H 1.28 Å, order 0.53"], "forming": ["Al–H 1.75 Å, order 0.42", "B–F 3.29 Å, order 0.00"], "other_bonds_between_the_two": ["Al–B 2.12 Å, order 0.41", "H–B 1.28 Å, order 0.53"], "charge_on_the_first_reactants_atoms_e": 0.16}]}], "rates": {"no_saddle": "The methods enter only by the reaction's free energy, so their agreement says nothing of the rate's error.", "°C": [100, 200, 300, 400], "log10_rate_constant_cm3_per_molecule_and_s": {"ωB97M-V": [-14.6, -13.4, -12.6, -12.1], "PW6B95-D3(BJ)": [-14.1, -13.0, -12.3, -11.8], "PBE0-D3(BJ)": [-13.9, -12.9, -12.2, -11.8], "r²SCAN-D4": [-14.7, -13.5, -12.7, -12.2], "CCSD(T)": [-15.3, -14.0, -13.1, -12.5], "range": [1.4, 1.1, 0.9, 0.7]}, "ωB97M-V_log10_chance_per_collision": [-5.4, -4.3, -3.6, -3.1], "ωB97M-V_limited_at_300_°C_by": "the products' parting, so this is only a ceiling, and the need to line up can make the real rate far lower"}, "doubts": ["Some of these results are doubtful; see the notes after them."], "notes_on_the_results": {"doubts": ["At 100 °C and 1 bar a complex's free energy in ωB97M-V is 106 kJ/mol under both the free reactants' and the products'. So once collisions have cooled it the pair can be held there, and the products may come far more slowly than this rate, which counts only free reactants."]}, "run_times": ["search over shapes, conformers and spins, with the learned potential OrbMol-v2, 4 runs (4 atoms): 10 to 14 s each on 4 vCPUs (AMD EPYC, Intel Xeon).", "ωB97X-D3(BJ) relaxations and vibrations, and single points in four functionals, in PySCF, 4 runs (4 atoms): 14 to 30 s each on 4 vCPUs (AMD EPYC).", "search for a reaction's path, with the learned potential OrbMol-v2 (8 atoms): 125 s on 16 vCPUs (AMD EPYC).", "ωB97X-D3(BJ) single points along a path, in PySCF (8 atoms): 87 s on 4 vCPUs (Intel Xeon).", "ωB97X-D3(BJ) relaxation of a complex, its vibrations, and single points in four functionals, in PySCF (8 atoms): 152 s on 4 vCPUs (Intel Xeon).", "CCSD(T) in a triple-zeta basis, and MP2 in that and a quadruple-zeta one, in PySCF, 4 runs (4 atoms): 5 to 49 s each on 4 vCPUs (AMD EPYC)."]}